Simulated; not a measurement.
{"title": "Ordered monolayers of R–PO(OH)₂ (R = biphenyl-4-yl) on bare Au(111)", "method": "Plane-wave PAW DFT in VASP 6.6.1, at 0 K with no vibrations. rev-vdW-DF2 relaxed the structures, and r²SCAN+rVV10, optB88-vdW and BEEF-vdW are single points on those. The three vdW-DFs use VASP's recommended PAW datasets at 500 eV, and r²SCAN+rVV10 harder ones at 600 eV. The single points have real-space projectors, a dipole correction and on a metal a finer mesh of k-points than the relaxations. Smearing is Gaussian, of 0.15 eV on a metal and otherwise 0.03, and energies are extrapolated to none. At each density, rigid molecules with extended chains were packed from random starts, the learned potential PET-MAD-S with D3 relaxed and varied the best of those, and DFT relaxed the lowest few. The free molecule is the lowest of up to four conformers, with its chain extended. A second search on the potential began from the lowest arrangements of the heads and their protons that it had found with ethyl tails. Where a layer seemed to lie too high it had a further start, which was built from a like layer with another tail or on a like face, or came from a longer search on the potential.", "known_errors": "This kind of calculation missed our marks against measured monolayers, each of which was compared at its measured density, or else at the one with the lowest energy per molecule. For 33 layers the change of work function was off by 0.5 to 0.6 eV (69 to 87%, by the functional), mostly too negative, which is about as poor as guessing one value. Only 8 of those were measured from a clean face, and there rev-vdW-DF2 was off by 0.4 eV (56%). The tilts of 22 were off by 23° (109%), mostly too large. The thicknesses of 13 were off by 18%, and the densities of 18 by 19%, both mostly too small. The energies are unchecked. A second, harder search of 55 random layers found a packing over 0.1 eV lower for 3 of them, by up to 0.3 eV (16%). It moved their changes of work function, which depend strongly on the packing, by about 0.14 eV (12%) on average, and by up to 1.6 eV. Finer k-points moved 16 layers' energies by at most 0.02 eV (0.3% on average). The layer is a perfect crystal with at most three molecules in its cell, on a flat face. So small a cell can space the heads unevenly, which overstates a layer's crowding. A real layer has disordered chains, domains and pinholes, and may rebuild the face, as thiolates do on Cu, Ag and Au by binding adatoms. The search started from the stated form of the head, with acidic protons free to move, so another form may be lower. No barrier to forming the layer, or to its falling apart, was calculated. The energies leave out the entropy that a gas loses on binding, and any solvent, so they don't by themselves say which density forms. ", "face": {"name": "bare Au(111)", "made": "The slab was cut from the bulk crystal, with 4 atomic layers. The lowest 2 are held at the bulk's places. It keeps the lattice constants of r²SCAN+rVV10, and was relaxed again in each layer's own cell.", "caveat": "The slab lacks the real face's herringbone reconstruction."}, "molecule": {"formula": "C₁₂H₁₁O₃P", "smiles": "OP(=O)(O)c1ccc(cc1)c1ccccc1", "R": "biphenyl-4-yl"}, "equation": "R–PO(OH)₂ → RPO₃H* + ½ H₂", "notation": "* marks what is on the face, and a negative energy is downhill from the clean face and the gas. A tilt is from the face's normal, and the thickness runs from the clean face's highest atom to each molecule's highest, both other than H, and is averaged over the cell's molecules. The change of work function is that of the vacuum level over the face, against that under the slab.", "layers": [{"molecules_per_nm²": 4.58, "area_per_molecule_Å²": 21.8, "molecules_in_the_cell": 2, "k_points": "5×8", "energy_of_the_equation_per_molecule_eV": {"rev-vdW-DF2": -1.11, "r²SCAN+rVV10": -1.3, "optB88-vdW": -1.48, "BEEF-vdW": -0.45}, "energy_per_area_in_rev-vdW-DF2_eV_per_nm²": -5.1, "change_of_work_function_eV": {"rev-vdW-DF2": -1.44, "r²SCAN+rVV10": -1.29, "optB88-vdW": -1.41, "BEEF-vdW": -1.19}, "work_function_of_the_clean_slab_eV": {"rev-vdW-DF2": 5.48, "r²SCAN+rVV10": 5.29, "optB88-vdW": 5.5, "BEEF-vdW": 5.38}, "tilt_of_each_tail_degrees": [1, 1], "thickness_Å": 11.7, "each_molecule's_bonds_to_the_face_Å": ["O–Au 2.24, O–Au 2.38", "O–Au 2.24, O–Au 2.37"], "packings_relaxed_with_the_potential": 236, "DFT's_other_packings_above_it_eV_per_molecule": [0.08, 0.15]}, {"molecules_per_nm²": 3.92, "area_per_molecule_Å²": 25.5, "molecules_in_the_cell": 2, "k_points": "4×9", "energy_of_the_equation_per_molecule_eV": {"rev-vdW-DF2": -1.04, "r²SCAN+rVV10": -1.23, "optB88-vdW": -1.4, "BEEF-vdW": -0.39}, "energy_per_area_in_rev-vdW-DF2_eV_per_nm²": -4.1, "change_of_work_function_eV": {"rev-vdW-DF2": -0.93, "r²SCAN+rVV10": -0.8, "optB88-vdW": -0.89, "BEEF-vdW": -0.7}, "work_function_of_the_clean_slab_eV": {"rev-vdW-DF2": 5.49, "r²SCAN+rVV10": 5.3, "optB88-vdW": 5.51, "BEEF-vdW": 5.39}, "tilt_of_each_tail_degrees": [40, 31], "thickness_Å": 10.3, "each_molecule's_bonds_to_the_face_Å": ["O–Au 2.22, O–Au 2.39", "O–Au 2.27"], "packings_relaxed_with_the_potential": 236, "DFT's_other_packings_above_it_eV_per_molecule": [0.03, 0.03, 0.08, 0.09]}, {"molecules_per_nm²": 3.43, "area_per_molecule_Å²": 29.1, "molecules_in_the_cell": 1, "k_points": "7×8", "energy_of_the_equation_per_molecule_eV": {"rev-vdW-DF2": -0.95, "r²SCAN+rVV10": -1.1, "optB88-vdW": -1.3, "BEEF-vdW": -0.53}, "energy_per_area_in_rev-vdW-DF2_eV_per_nm²": -3.3, "change_of_work_function_eV": {"rev-vdW-DF2": -0.87, "r²SCAN+rVV10": -0.74, "optB88-vdW": -0.83, "BEEF-vdW": -0.64}, "work_function_of_the_clean_slab_eV": {"rev-vdW-DF2": 5.46, "r²SCAN+rVV10": 5.26, "optB88-vdW": 5.47, "BEEF-vdW": 5.35}, "tilt_of_each_tail_degrees": [36], "thickness_Å": 10.2, "each_molecule's_bonds_to_the_face_Å": ["O–Au 2.24, O–Au 2.30"], "packings_relaxed_with_the_potential": 238, "DFT's_other_packings_above_it_eV_per_molecule": [0.14]}], "between_the_densities": {"molecules_per_nm²_with_the_lowest_energy_per_molecule": {"rev-vdW-DF2": 4.58, "r²SCAN+rVV10": 4.58, "optB88-vdW": 4.58, "BEEF-vdW": 3.43}, "one_density_is_within_0.05_eV_of_the_lowest_in_every_method": false, "energy_of_each_added_molecule_eV": {"from 3.43 to 3.92 per nm²": {"rev-vdW-DF2": -1.6, "r²SCAN+rVV10": -2.1, "optB88-vdW": -2.1, "BEEF-vdW": 0.6}, "from 3.92 to 4.58 per nm²": {"rev-vdW-DF2": -1.5, "r²SCAN+rVV10": -1.8, "optB88-vdW": -1.9, "BEEF-vdW": -0.8}}, "note": "An added molecule's energy is a small difference between two layers, which magnifies their errors several times."}, "structure_of_one_layer": {"molecules_per_nm²": 4.58, "cell_Å": [[-4.349, 7.533, 0.0], [-4.349, -2.511, 0.0], [0.0, 0.0, 36.0]], "atoms_Å": ["Au -1.45 -0.84 1.00 held", "Au -4.35 5.86 3.37 held", "Au -2.90 5.05 5.78", "Au -5.76 1.71 8.10", "Au -4.35 4.18 1.00 held", "Au -2.90 3.35 3.37 held", "Au -1.45 2.52 5.75", "Au -4.35 -0.81 8.09", "Au -7.25 4.18 1.00 held", "Au -5.80 3.35 3.37 held", "Au -4.34 2.53 5.75", "Au -2.88 1.67 8.09", "Au -2.90 1.67 1.00 held", "Au -1.45 0.84 3.37 held", "Au 0.02 0.00 5.75", "Au -7.22 4.20 8.16", "Au -5.80 1.67 1.00 held", "Au -4.35 0.84 3.37 held", "Au -2.90 0.00 5.75", "Au -1.41 -0.82 8.10", "Au -4.35 -0.84 1.00 held", "Au -2.90 -1.67 3.37 held", "Au -5.78 5.01 5.78", "Au -4.32 4.21 8.17", "O -0.05 1.57 10.46", "P 1.22 0.87 10.95", "O 1.53 -0.51 10.38", "O 2.48 1.83 10.64", "C 1.17 0.74 12.74", "C 2.36 0.53 13.45", "C 2.35 0.47 14.84", "C 1.14 0.62 15.55", "C -0.05 0.80 14.83", "C -0.04 0.87 13.44", "C 1.13 0.60 17.04", "C 1.59 1.71 17.76", "C 1.57 1.71 19.15", "C 1.11 0.59 19.85", "C 0.66 -0.53 19.14", "C 0.67 -0.52 17.74", "H 2.21 2.81 10.66", "H 3.31 0.42 12.91", "H 3.28 0.32 15.38", "H -1.00 0.91 15.37", "H -0.97 1.03 12.89", "H 1.95 2.60 17.22", "H 1.92 2.60 19.69", "H 1.10 0.59 20.94", "H 0.30 -1.41 19.67", "H 0.31 -1.40 17.20", "O -4.03 4.09 10.39", "P -2.99 3.14 10.95", "O -3.02 1.69 10.46", "O -1.53 3.75 10.64", "C -3.11 3.14 12.75", "C -3.60 2.03 13.44", "C -3.65 2.04 14.83", "C -3.22 3.16 15.56", "C -2.75 4.28 14.85", "C -2.70 4.28 13.46", "C -3.23 3.14 17.05", "C -2.03 2.97 17.76", "C -2.04 2.94 19.16", "C -3.24 3.10 19.86", "C -4.43 3.28 19.15", "C -4.43 3.29 17.76", "H -0.82 3.03 10.66", "H -3.93 1.14 12.89", "H -4.03 1.16 15.36", "H -2.41 5.16 15.40", "H -2.33 5.16 12.92", "H -1.09 2.85 17.22", "H -1.10 2.80 19.69", "H -3.24 3.08 20.95", "H -5.38 3.40 19.69", "H -5.37 3.42 17.22"]}, "run_times": ["rev-vdW-DF2 relaxation of a molecule in VASP, with the learned potential PET-MAD-S choosing the steps, 3 runs (27 atoms): 525 to 1,001 s each on 32 vCPUs (AMD EPYC).", "single points of a molecule in VASP, in rev-vdW-DF2, optB88-vdW, BEEF-vdW (27 atoms): 571 s on 32 vCPUs (AMD EPYC).", "single points of a molecule in VASP, in r²SCAN+rVV10 (27 atoms): 366 s on 32 vCPUs (AMD EPYC).", "rev-vdW-DF2 relaxation of a molecule in VASP, with the learned potential PET-MAD-S choosing the steps (2 atoms): 160 s on 8 vCPUs (AMD EPYC).", "single points of a molecule in VASP, in rev-vdW-DF2, optB88-vdW, BEEF-vdW (2 atoms): 206 s on 8 vCPUs (AMD EPYC).", "single points of a molecule in VASP, in r²SCAN+rVV10 (2 atoms): 183 s on 8 vCPUs (AMD EPYC).", "search over packings with the learned potential PET-MAD-S and D3, 12 runs (48 to 80 atoms): 196 to 840 s each on 32 vCPUs (AMD EPYC, Intel Xeon).", "rev-vdW-DF2 relaxation in VASP, with the learned potential PET-MAD-S choosing the steps, 8 runs (76 to 80 atoms): 713 to 2,511 s each on 32 vCPUs (AMD EPYC, Intel Xeon).", "rev-vdW-DF2 relaxation in VASP, with the learned potential PET-MAD-S choosing the steps, 12 runs (16 to 42 atoms): 411 to 3,136 s each on 16 vCPUs (AMD EPYC, Intel Xeon).", "single points in VASP, in rev-vdW-DF2, optB88-vdW, BEEF-vdW, 4 runs (76 to 80 atoms): 1,560 to 3,195 s each on 32 vCPUs (AMD EPYC, Intel Xeon).", "single points in VASP, in rev-vdW-DF2, optB88-vdW, BEEF-vdW, 8 runs (16 to 42 atoms): 1,327 to 2,278 s each on 16 vCPUs (AMD EPYC).", "single points in VASP, in r²SCAN+rVV10, 6 runs (16 to 80 atoms): 1,209 to 5,036 s each on 32 vCPUs (AMD EPYC, Intel Xeon).", "single points in VASP, in rev-vdW-DF2, with spin, 2 runs (76 to 80 atoms): 372 to 632 s each on 32 vCPUs (Intel Xeon).", "search over packings with the learned potential PET-MAD-S and D3, 6 runs (28 to 42 atoms): 153 to 457 s each on 16 vCPUs (AMD EPYC).", "single points in VASP, in rev-vdW-DF2, with spin (42 atoms): 632 s on 16 vCPUs (AMD EPYC)."]}